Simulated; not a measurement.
{"property": "nucleation of a metal on a surface: a small cluster, flat against heaped", "metal": "Sb", "atoms": 4, "substrate": "α-cristobalite SiO₂(101) with 4.9 single silanols per nm²", "series": ["Sb clusters on α-cristobalite SiO₂(101) with 4.9 single silanols per nm², by the number of atoms", "Clusters of 4 atoms on α-cristobalite SiO₂(101) with 4.9 single silanols per nm², by the metal", "Clusters of 4 Sb atoms, by the substrate"], "slab": "The slab was cut from the bulk crystal, with two sheets of tetrahedra. Its lowest layers are held at the bulk's places, and their cut bonds are capped with H. Its top was annealed with the learned potential PET-MAD-S 1.6, and r²SCAN+rVV10 then chose among several forms. Its cell has 112 atoms.", "method": "Plane-wave PAW DFT, with a dipole correction, a 2×2 k-mesh and 0.03 eV of Gaussian smearing, from which the energies are extrapolated to none. r²SCAN+rVV10 (cutoff 570 eV) chose the structures. PBEsol (510 eV) and rev-vdW-DF2 (510 eV) relaxed those again wherever they give a value, with no wider search. All are on r²SCAN+rVV10's lattice. HSE06+D3(BJ) (510 eV) gives single points on r²SCAN+rVV10's structures. In the DFT code each final energy had a search for lower electronic states with collinear spins, which doesn't try every magnetic order. There is no spin–orbit, zero-point or thermal term, and no vibrations were calculated. The free atom is in each method's lowest state, which needn't be the real atom's.", "search": "The learned potentials PET-MAD-S v1.6.0 and PET-OMat-S v1.0.0 (with D3) and a third one relaxed 490 random, grown and altered starts, and any that split or came within 4.3 Å of its periodic image was dropped. r²SCAN+rVV10 at 450 eV on a 1×1 k-mesh shifted off Γ began to relax 15 of their low structures, and went on with 6, of which 2 had the full settings. A potential also chose some of the relaxations' steps, but every structure here ends on DFT's own forces (at most 0.06 eV/Å, or 0.08 in the other relaxed methods).", "definitions": "A cluster is heaped if an atom sits on top of others, or stands over 1.2 Å above one and clearly further from the slab, so an upright one counts. Any other is called flat, and can be tilted, puckered or even three-dimensional. Either may be a saddle. One under which a bond of the slab has parted counts apart, as reacted. Reactions, alloying and defects weren't searched for. But for their difference, the energies are of the lower of flat and heaped, and a positive binding is a gain.", "known_errors": "This method missed our own marks against measurements. In r²SCAN+rVV10, dimers' binding on metals had a median error of 47% (0.09 eV; always guessing the measured median gives 34%), too strong in 6 of 14, with the right sign in 10 of 11 changes over 0.1 eV. Lone atoms' binding, nearly all on metals, had a median error of 26% (0.53 eV; always guessing the measured median gives 15%), too strong in 21 of 26, with the right sign in 48 of 62 changes over 0.1 eV. Whether the flat cluster of six is the lower gave the observed wetting in 50 of 59 pairs, and wrongly said 'wets' in 9 and 'does not wet' in 0, while guessing that metals alone are wetted gets 50. No nitride, silica or passivated face was among these. A search of twice the effort from another seed, on 25 random pairs of this sort, ended over 0.1 eV lower for 8 of 129 structures and as much higher for 1 (by at most 1.2 eV, or 11% of that one's binding against free atoms). It found 6 forms that the first hadn't, and missed 3. With a denser mesh (and a metal one layer thicker) or a wider sheet, the binding per atom of 12 clusters of four against free atoms moved by at most 0.09 eV (2%). Heaped less flat moved by at most 0.11 eV (10% of its mean size), but for one case whose new search missed the lowest heap, by 2.0 eV.", "energies_eV": {"binding per atom, against lone adatoms": {"r²SCAN+rVV10": 2.2, "PBEsol": 2.63, "rev-vdW-DF2": 2.34, "HSE06+D3(BJ)": 2.17}, "binding of the last atom, against a lone adatom": {"r²SCAN+rVV10": 3.66, "PBEsol": 4.32, "rev-vdW-DF2": 3.81}, "binding per atom, against free atoms": {"r²SCAN+rVV10": 2.39, "PBEsol": 2.67, "rev-vdW-DF2": 2.53, "HSE06+D3(BJ)": 2.47}, "binding against two clusters, of 2 and 2 atoms": {"r²SCAN+rVV10": 3.13, "PBEsol": 3.37, "rev-vdW-DF2": 2.78, "HSE06+D3(BJ)": 3.13}}, "agreement_on_the_sign": {"binding per atom, against lone adatoms": "all 4 methods agree"}, "forms_not_found": {"flat": "Of the flat structures that r²SCAN+rVV10 followed, 8 became heaped."}, "structures_in_r²SCAN+rVV10": {"surface_cell_ang": [[12.86, 0.0], [-2.05, 12.69]], "heaped": {"shape": "three-dimensional", "raised_atoms": 1, "distances_between_neighbours_ang": [2.81, 2.81, 2.83, 2.83, 2.83, 2.85], "each_atom's_nearest_in_the_slab_ang": ["O 3.44", "H 2.97", "H 2.94", "H 4.17"], "heights_over_the_clean_slab's_highest_atom_but_H_ang": [2.99, 1.94, 1.66, 4.2], "largest_move_of_a_slab_atom_but_H_ang": 0.35, "bader_charge_e": 0.09, "atoms'_Hirshfeld_moments_muB": [0.0, 0.0, 0.0, 0.0], "moment_of_the_cell_muB": 0.0, "highest_filled_and_lowest_empty_level_on_the_mesh_from_the_vacuum_eV": [-5.78, -2.27], "binding_within_the_cluster_lifted_off_and_frozen_eV": 9.05, "binding_of_that_frozen_cluster_to_the_slab_eV": 0.51, "distance_to_its_periodic_image_ang": 10.2, "atoms_from_its_middle_ang": ["Sb -0.51 -1.61 0.29", "Sb 1.56 -0.03 -0.75", "Sb -1.16 0.78 -1.04", "Sb 0.10 0.87 1.50"], "nearest_slab_atoms_ang": ["H 0.93 2.44 -2.27", "O -0.90 -3.26 -2.70"]}}, "states_in_HSE06+D3(BJ)": {"heaped": {"moment_of_the_cell_muB": 0.0, "highest_filled_and_lowest_empty_level_on_the_mesh_from_the_vacuum_eV": [-6.01, -2.06]}, "clean slab": {"band_edges_from_the_vacuum_on_a_2x2_mesh_through_Gamma_eV": [-9.17, -1.4]}}, "lone_adatom": {"binding_against_the_free_atom_eV": {"r²SCAN+rVV10": 0.19, "PBEsol": 0.04, "rev-vdW-DF2": 0.19, "HSE06+D3(BJ)": 0.3}, "in_r²SCAN+rVV10": {"each_atom's_nearest_in_the_slab_ang": ["H 3.45"], "heights_over_the_clean_slab's_highest_atom_but_H_ang": [1.59], "largest_move_of_a_slab_atom_but_H_ang": 0.09, "bader_charge_e": 0.05, "atoms'_Hirshfeld_moments_muB": [2.8], "moment_of_the_cell_muB": 3.0, "highest_filled_and_lowest_empty_level_on_the_mesh_from_the_vacuum_eV": [-5.66, -3.09]}}, "free_atom's_unpaired_electrons": {"r²SCAN+rVV10": 3.0, "PBEsol": 3.0, "rev-vdW-DF2": 3.0, "HSE06+D3(BJ)": 3.0}, "clean_slab_in_r²SCAN+rVV10": {"band_edges_from_the_vacuum_on_a_2x2_mesh_through_Gamma_eV": [-8.31, -1.59]}, "other_runs": "Those of the lone adatom, the clean slab and the other references are in this pair's record of two atoms, and each smaller cluster's in its own.", "run_times": ["relaxations with a learned potential, and not DFT, 5 runs (116 atoms): 1 to 33 s each on one shared H100.", "search for a cluster's structures on the learned potential PET-MAD-S v1.6.0 (116 atoms): 1,036 s on 8 vCPUs (AMD EPYC).", "search for a cluster's structures on the learned potential PET-OMat-S v1.0.0 (116 atoms): 1,516 s on 8 vCPUs (AMD EPYC).", "r²SCAN+rVV10 points of a first look at a cluster, in the DFT code, 4 runs (116 atoms): 171 to 251 s each on 8 vCPUs (AMD EPYC, Intel Xeon).", "r²SCAN+rVV10 points of a first look at a cluster (first steps chosen on PET-OMat-S v1.0.0, corrected to them), in the DFT code, 7 runs (116 atoms): 95 to 331 s each on 8 vCPUs (AMD EPYC, Intel Xeon).", "r²SCAN+rVV10 points of a first look at a cluster (first steps chosen on PET-MAD-S v1.6.0, corrected to them), in the DFT code, 4 runs (116 atoms): 101 to 314 s each on 8 vCPUs (AMD EPYC, Intel Xeon).", "r²SCAN+rVV10 points that relax a cluster (first steps chosen on PET-MAD-S v1.6.0, corrected to them), in the DFT code, 3 runs (116 atoms): 73 to 466 s each on 8 vCPUs (Intel Xeon).", "r²SCAN+rVV10 points that relax a cluster, in the DFT code (116 atoms): 140 s on 8 vCPUs (Intel Xeon).", "r²SCAN+rVV10 points that relax a cluster (first steps chosen on PET-OMat-S v1.0.0, corrected to them), in the DFT code, 2 runs (116 atoms): 189 to 368 s each on 8 vCPUs (AMD EPYC, Intel Xeon).", "r²SCAN+rVV10 points that relax a cluster, with the search for lower states, in the DFT code (116 atoms): 211 s on 16 vCPUs (Intel Xeon).", "r²SCAN+rVV10 points that relax a cluster, with the search for lower states (first steps chosen on PET-MAD-S v1.6.0, corrected to them), in the DFT code (116 atoms): 151 s on 16 vCPUs (AMD EPYC).", "PBEsol points that relax a cluster, with the search for lower states, in the DFT code (116 atoms): 150 s on 16 vCPUs (AMD EPYC).", "rev-vdW-DF2 points that relax a cluster, with the search for lower states, in the DFT code (116 atoms): 121 s on 16 vCPUs (AMD EPYC).", "HSE06+D3(BJ) single point of a cluster on its slab, with the search for lower states, in the DFT code (116 atoms): 2,238 s on 32 vCPUs (Intel Xeon).", "r²SCAN+rVV10 single points of a cluster lifted off its slab, with the search for lower states, in the DFT code (4 atoms): 109 s on 8 vCPUs (AMD EPYC 9755)."]}